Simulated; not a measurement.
{"formula": "Cu8Zn2Al", "space_group": "C2/m", "property": "Bader charges", "method": {"name": "r²SCAN, with Bader's analysis of the density", "program": "our DFT code", "known_error": "In our tests on over 100 crystals, our DFT code's and VASP's mean charges of an element differed by 0.01 e in the median, and by about 0.3 e at most, in perchlorates, where our DFT code's match a calculation with all the electrons."}, "notes": ["Sites are numbered by element in the order of the structure's list, and are given only where an element's atoms differ by 0.05 e or more.", "A Bader charge is not an oxidation state: in a salt it's usually smaller, and in an alloy it also counts how the atoms share the space.", "Our own script averages the atoms' charges, and gives any maximum of the density on a bond between two like atoms of a non-metal or metalloid to those atoms.", "Electrons between the atoms, as in an electride, count as an atom's unless the density has a maximum there."], "values": {"mean_charges_e": {"Cu": -0.25, "Zn": 0.2, "Al": 1.64}, "charges_of_unlike_sites_e": {"Cu1": -0.2, "Cu2": -0.21, "Cu3": -0.34, "Cu4": -0.27}, "mean_basin_volumes_Å3": {"Cu": 12.7, "Zn": 11.9, "Al": 7.1}}, "structure": {"cell": {"a": 13.051, "b": 3.648, "c": 5.788, "beta": 106.26}, "sites": [["Cu", "4i", 0.0902, 0, 0.4526], ["Cu", "4i", 0.1809, 0, 0.9127], ["Cu", "4i", 0.3633, 0, 0.8171], ["Cu", "4i", 0.4556, 0, 0.2747], ["Zn", "4i", 0.276, 0, 0.3575], ["Al", "2a", 0, 0, 0]], "relaxed_in": "r²SCAN", "starting_structure": "a guess, made by putting other elements into a known structure and scaling its cell"}, "ground_state": {"method": "r²SCAN", "program": "our DFT code", "energy_above_hull_meV_per_atom": 7, "magnetic_order": "none"}, "run_times": {"this_property": ["Our DFT code, r²SCAN single point with Bader charges (11 atoms, 768 k-points): 31 s on 16 vCPUs (AMD EPYC)."]}}